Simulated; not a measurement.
{"title": "Ge dissolved in CoSi₂", "series": ["Ge in silicides, between the sites", "Ge in silicides, on a metal's site", "Ge in silicides, on a non-metal's site", "Guests in CoSi₂, between the sites", "Guests in CoSi₂, on the Co site", "Guests in CoSi₂, on the Si site"], "method": "Plane-wave PAW DFT in our DFT code, in a neutral periodic cell of the ideal crystal, of fixed size, at 0 K, with no zero-point energy or spin–orbit coupling. The learned potential PET-OMat-S 1.0 proposed starting structures, and gives none of the values. r²SCAN relaxed them with quicker settings: a 2×2×2 k-mesh, a smearing of 0.2 eV, coarser grids, larger cores for a host's late metals, and plane waves that fade out around 390 eV. r²SCAN's energies are single points at those structures, on a 5×5×5 mesh (interpolated from a coarser one) with that cutoff at 510 eV and a search for lower electronic and magnetic states, and are extrapolated from a smearing of 0.1 eV to none. PBEsol, RPBE and optB86b-vdW gave single points on the coarse mesh, with spin only where r²SCAN has moments and with those structures stretched to each one's own lattice, and take r²SCAN's correction for the mesh.", "definitions": "A solution energy is that of putting one guest atom in the crystal, and is positive where that costs energy. The guest comes from diamond-cubic Ge. A removed host atom goes to a reservoir at either of two limits. Each is where the host meets that pure element (hexagonal close-packed Co; diamond-cubic Si) or, if that comes first, where the other element's vacancies cost nothing. Each method has its own limits, which are named as in r²SCAN. These are outer bounds, which ignore antisites, the host's other compounds and any that the guest would form. A relaxation volume is by how much the defect would swell a free crystal, from the cell's pressure. The strain energy is roughly what that swelling would take off the solution energy, and hasn't been taken off. A route's highest saddle includes the making of any vacancy, and so is its activation energy in equilibrium, along its easiest direction. Routes and sites that aren't listed aren't compared, and may be lower.", "known_errors": "These solution energies haven't been checked against measurements. Interstitials' barriers in compounds haven't been checked against measurements. In tests, a final mesh 1.6 times as dense moved 9 solution energies by 0.03 eV on average (0.9% of their size, and 0.06 eV at most). Cells of twice the size moved 15 solution energies by 0.05 eV on average (1.4% of their size, and 0.19 eV at most). VASP in our DFT code's place moved 9 solution energies by 0.01 eV on average (0.3% of their size, and 0.03 eV at most).", "doubts": ["Some of these results are doubtful; see the notes after them."], "host": {"name": "CoSi₂", "structure": "fluorite", "space_group": "Fm-3m (225)", "r²SCAN lattice constants, Å": [5.316, 5.316, 5.316], "r²SCAN bulk modulus, GPa": 197, "supercell": "192 sites, at least 15.04 Å from their images", "formation energy, eV per atom": {"r²SCAN": -0.41, "PBEsol": -0.58, "RPBE": -0.41, "optB86b-vdW": -0.45}, "r²SCAN mean Bader charges, e": {"Co": -1.16, "Si": 0.58}, "r²SCAN chemical potentials, in eV from the pure elements'": {"Co-rich": {"Co": 0.0, "Si": -0.62}, "Si-rich": {"Co": -1.23, "Si": 0.0}}}, "sites": {"on the Co site": {"solution energy, eV": {"against pure Co": {"r²SCAN": 2.26, "PBEsol": 2.39, "RPBE": 2.33, "optB86b-vdW": 2.42}, "Co-rich": {"r²SCAN": 2.26, "PBEsol": 2.39, "RPBE": 2.33, "optB86b-vdW": 2.42}, "Si-rich": {"r²SCAN": 1.03, "PBEsol": 0.66, "RPBE": 1.09, "optB86b-vdW": 1.07}}, "agreement": "r²SCAN, PBEsol, RPBE and optB86b-vdW put its value against pure Co from 2.26 to 2.42 eV, a spread of 7% of r²SCAN's value.", "in r²SCAN": {"guest's nearest atoms' distances, Å": {"Si": [2.5, 2.5, 2.5, 2.5, 2.5, 2.5, 2.5, 2.51]}, "guest's Bader charge, e": -0.9, "guest's Bader volume, Å³": 17.8, "guest's moment, μB": 0.0, "relaxation volume, Å³": 10.4, "those distances in the perfect crystal, Å": {"Si": [2.3, 2.3, 2.3, 2.3, 2.3, 2.3, 2.3, 2.3]}, "guest's distance from the site, Å": 0.0, "largest move of a host atom, Å": 0.2, "strain energy of the fixed cell, eV": 0.03, "atoms around the guest (x y z from it, Å)": "Si -1.44 -1.44 1.44; Si 1.44 -1.44 -1.44; Si 1.44 -1.44 1.44; Si -1.44 1.44 1.44; Si -1.44 1.44 -1.44; Si 1.44 1.44 -1.44; Si 1.45 1.45 1.45; Si -1.45 -1.45 -1.45"}}, "on the Si site": {"solution energy, eV": {"against pure Si": {"r²SCAN": 0.77, "PBEsol": 0.74, "RPBE": 0.72, "optB86b-vdW": 0.68}, "Co-rich": {"r²SCAN": 0.16, "PBEsol": -0.12, "RPBE": 0.1, "optB86b-vdW": 0.01}, "Si-rich": {"r²SCAN": 0.77, "PBEsol": 0.74, "RPBE": 0.72, "optB86b-vdW": 0.68}}, "agreement": "r²SCAN, PBEsol, RPBE and optB86b-vdW put its value against pure Si from 0.68 to 0.77 eV, a spread of 12% of r²SCAN's value.", "in r²SCAN": {"guest's nearest atoms' distances, Å": {"Co": [2.34, 2.34, 2.34, 2.34], "Si": [2.68, 2.68, 2.68, 2.69, 2.69, 2.69]}, "guest's Bader charge, e": 0.21, "guest's Bader volume, Å³": 14.0, "guest's moment, μB": 0.0, "relaxation volume, Å³": 2.8, "those distances in the perfect crystal, Å": {"Co": [2.3, 2.3, 2.3, 2.3], "Si": [2.66, 2.66, 2.66, 2.66, 2.66, 2.66]}, "guest's distance from the site, Å": 0.0, "largest move of a host atom, Å": 0.04, "strain energy of the fixed cell, eV": 0.0, "atoms around the guest (x y z from it, Å)": "Co 1.35 -1.35 1.35; Co 1.35 1.35 -1.35; Co -1.35 1.35 1.35; Co -1.35 -1.35 -1.35; Si 2.68 0.00 0.00; Si 0.00 0.00 2.68; Si 0.00 2.68 0.00; Si 0.00 0.00 -2.69; Si 0.00 -2.69 0.00; Si -2.69 0.00 0.00"}}, "added, as an interstitial": {"solution energy, eV": {"r²SCAN": 2.05, "PBEsol": 1.8, "RPBE": 1.97, "optB86b-vdW": 2.03}, "agreement": "r²SCAN, PBEsol, RPBE and optB86b-vdW put it from 1.80 to 2.05 eV, a spread of 12% of r²SCAN's value.", "in r²SCAN": {"form": "The guest is on a site of Co, 0.06 Å from its centre. An atom of Co (2.4 Å from the guest) lies off the sites, 2.34 Å from an atom of Si.", "guest's nearest atoms' distances, Å": {"Co": [2.4], "Si": [2.47, 2.47, 2.47, 2.48, 2.62, 2.62, 2.62, 2.63]}, "guest's Bader charge, e": -0.7, "guest's Bader volume, Å³": 17.1, "guest's moment, μB": 0.0, "relaxation volume, Å³": 14.5, "atoms around the guest (x y z from it, Å)": "Co 0.00 0.00 -2.40; Si 1.45 -1.45 1.37; Si -1.45 -1.45 1.38; Si -1.45 1.45 1.37; Si 1.46 1.46 1.38; Si 1.52 -1.53 -1.49; Si -1.53 1.52 -1.49; Si 1.53 1.53 -1.49; Si -1.53 -1.53 -1.49", "strain energy of the fixed cell, eV": 0.05}}}, "compared": {"Co-rich": {"lowest of these sites": {"r²SCAN": "Si site", "PBEsol": "Si site", "RPBE": "Si site", "optB86b-vdW": "Si site"}, "each route's highest saddle over the guest on its lowest site, eV": {"as an interstitial": {"r²SCAN": 4.95, "PBEsol": 4.76, "RPBE": 4.51, "optB86b-vdW": 4.74}}}, "Si-rich": {"lowest of these sites": {"r²SCAN": "Si site", "PBEsol": "Co site", "RPBE": "Si site", "optB86b-vdW": "Si site"}, "each route's highest saddle over the guest on its lowest site, eV": {"as an interstitial": {"r²SCAN": 4.34, "PBEsol": 3.98, "RPBE": 3.9, "optB86b-vdW": 4.07}}}}, "notes_on_the_results": {"doubts": ["With the quicker settings r²SCAN also found a structure 0.15 eV under the lowest interstitial, in which the defect has come apart or disordered the host. It isn't counted.", "The route as an interstitial has doubts, which its own record lists."]}, "run_times": ["r²SCAN relaxation of the perfect supercell, in our DFT code (192 atoms): 121 s on 16 vCPUs (AMD EPYC).", "r²SCAN single points at the full cutoff, on the fine mesh with a search for lower electronic states, and on the coarse mesh, in our DFT code, 6 runs (192 to 193 atoms): 801 to 1,748 s each on 32 vCPUs (AMD EPYC, Intel Xeon).", "single points in PBEsol, RPBE, optB86b-vdW, in our DFT code, 4 runs (192 to 193 atoms): 211 to 1,215 s each on 8 vCPUs (AMD EPYC).", "relaxations of a reference crystal or molecule in each functional, in our DFT code, 8 runs (2 to 8 atoms): 6 to 29 s each on 8 vCPUs (AMD EPYC).", "a search for single sites' forms with the learned potential PET-OMat-S 1.0, which only proposes structures, 2 runs (192 atoms): 61 to 69 s each on 4 vCPUs (Intel Xeon).", "r²SCAN relaxations of one site, in our DFT code, 2 runs (192 atoms): 103 to 116 s each on 8 vCPUs (AMD EPYC, Intel Xeon).", "a search for forms and paths with the learned potential PET-OMat-S 1.0, which only proposes structures, 2 runs (193 atoms): 1,950 to 2,528 s each on 8 vCPUs (AMD EPYC, Intel Xeon).", "a stretch of the search for the lowest path, which is many r²SCAN relaxations and elastic bands, in our DFT code, 4 runs (193 atoms): 17 to 4,383 s each on 16 vCPUs (AMD EPYC, AMD EPYC 9755, Intel Xeon)."]}